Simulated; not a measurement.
{"material": "R-3m Ba₃V₂O₈(0001) on P6₃/mmc Al₅C₃N(0001)", "family": "junctions of semiconductors and insulators", "design": {"substrate": "Al5C3N", "film": "Ba3V2O8", "fit": 1}, "method": "One abrupt interface between two stoichiometric slabs in vacuum, at 0 K, with the film strained to the substrate. Each crystal was relaxed beforehand in r²SCAN+rVV10 in VASP. The learned potential PET-MAD ranked its faces and endings, and with D3 chose the arrangement, and but for a ferromagnet set the film's thinning and inner displacements and each slab's far face, which DFT holds as they are. r²SCAN+rVV10 in our DFT code (PAW, 480 eV, dipole correction) relaxed up to 6 Å on each side of the interface, and the same atoms of each slab alone, for up to three pairs of endings. The values are those of the pair with the highest work of separation less what its two cuts cost in the potential. Band edges are those of the unstrained bulk crystals in HSE06, plus any spin–orbit shift from r²SCAN in VASP, lined up by the atoms' potentials in each slab's middle, and followed to the interface along any field there.", "check_against_measurements": {"summary": "The valence offsets were compared with published measurements on 103 pairs, whatever face was measured, and the conduction offsets on 40, many of them derived from measured gaps. They were 0.91 and 0.93 eV off (root mean square). Half of the valence offsets were within 0.38 eV, but 19 missed by over 1 eV, and the worst by 3.9 eV. Sorted afterwards, those with a face that is said to be made neutral by a partly filled plane, or with a warning of a field, did no better than predicting no change, and those with a gap of over 6 eV were about 1.2 eV off. The work and the dipole are unchecked. About a fifth of the library was added after this comparison: most of its magnets, ordered alloys and semimetals, every crystal of over 24 atoms, and those with Pr, Nd or a noble gas.", "properties": {"valence offset": {"bar": "missed, with a mean error in a change of 0.92 eV, against a bar of 0.35 and 1.76 for predicting no change", "least_change_taken_as_resolved": "0.95 eV"}, "conduction offset": {"bar": "missed, with a mean error in a change of 0.70 eV, against a bar of 0.35 and 1.42 for predicting no change", "least_change_taken_as_resolved": "0.95 eV"}}}, "known_limit": "Where a line on other endings gives only their values, their warnings weren't printed. Such an ending may have a field, charge in its bands, next to no gap or rearranged atoms, as about half of those in a test of junctions did. Our DFT code often warns that a k-mesh, which is shifted off Γ, lacks the crystal's symmetry. For 107 bulk crystals with that warning, the HSE06 gaps were within 0.1 eV of VASP's. Its effect on the slabs is untested.", "warnings": ["Nothing tests whether the two crystals would react, or whether this interface could be grown. Other faces, endings or oxygen contents can give very different values."], "substrate": {"formula": "Al5C3N", "space_group": "P6_3/mmc", "lattice_lengths_A": [3.322, 3.322, 20.757], "face": "(0001)", "cells_in_the_ending": 1, "outer_planes_before_relaxing": "AlC, Al at 2.2 Å", "hse06_gap_eV": 2.3, "spin_orbit_coupling_included": false, "bare_ionisation_energy_eV": 4.83, "bare_electron_affinity_eV": 2.53}, "film": {"formula": "Ba3V2O8", "space_group": "R-3m", "lattice_lengths_A": [5.751, 5.751, 21.286], "face": "(0001)", "cells_in_the_ending": 1, "outer_planes_before_relaxing": "Ba, O₃ at 0.6 Å, V at 1.2 Å, BaO₂ at 2.7 Å", "hse06_gap_eV": 5.34, "spin_orbit_coupling_included": true, "bare_ionisation_energy_eV": 5.46, "bare_electron_affinity_eV": 0.11}, "fit": "1 cell of Ba₃V₂O₈(0001) on 3 of Al₅C₃N(0001), with [11-20] along [1-100], in 28.7 Å² and 93 atoms; the film is strained by +0.1% and +0.1% in the plane and +0.2% along its normal", "values": {"valence_offset_eV": -3.18, "conduction_offset_eV": -0.14, "work_of_separation_J_per_m2": 0.58, "shortest_distance_across_A": 1.98, "interface_dipole_eV": -2.55, "alignment": "between types I and II, as the two conduction edges are nearly level"}, "standard_errors": {}, "definitions": {"valence_offset_eV": "The film's valence edge less the substrate's.", "conduction_offset_eV": "The film's conduction edge less the substrate's.", "work_of_separation_J_per_m2": "The energy to part the interface into two relaxed slabs, with the film still strained.", "shortest_distance_across_A": "The shortest distance between an atom of the substrate and one of the film.", "interface_dipole_eV": "How far joining raises the film's levels against the substrate's, from where a common vacuum level puts them."}, "search": ["the learned potential PET-MAD, with D3's dispersion, relaxed 32 placings of 2 pairs of endings, and has a work of separation of 0.69 J/m² for this one", "Al₅C₃N ends, before relaxing and in one cell of its face, in AlC, Al at 2.2 Å", "Ba₃V₂O₈ ends, before relaxing and in one cell of its face, in Ba, O₃ at 0.6 Å, V at 1.2 Å, BaO₂ at 2.7 Å"], "other_endings": ["in the same DFT with Al₅C₃N ending in AlN, AlC at 2.1 Å, which ranks 0.21 J/m² behind: valence offset −0.89 eV, conduction offset +2.15 eV, dipole −0.71 eV and work of separation 0.37 J/m²"], "bonding": "shortest distance across 1.98 Å (O–Al, the film's atom first); contacts within 1.17 times their covalent radii and 0.7 Å of both atoms' shortest: O–Al 3.5 per nm² at 1.98 Å, Ba–C 3.5 per nm² at 3.00 Å, Ba–Al 7.0 per nm² at 3.12–3.36 Å", "structure": {"cell_A": [[0.0, 5.754, 0.0], [-4.983, -2.877, 0.0], [0.0, 0.0, 56.0]], "symbols": "Al N Al C Al C Al C Al Al N Al C Al C Al C Al Al N Al C Al C Al C Al Al N Al C Al C Al C Al Al N Al C Al C Al C Al Al N Al C Al C Al C Al Ba O O O V O Ba O V O O O Ba Ba O O O V O Ba O V O O O Ba Ba O O O V O Ba O V O O O Ba", "substrate_atoms": 54, "positions_from_the_learned_potential_A": [[-1.66, 0.96, 7.73], [-3.32, -0.0, 7.59], [-3.32, -0.0, 9.62], [-1.66, 0.96, 9.94], [-1.66, 0.96, 11.85], [-3.32, 0.0, 12.84], [-3.32, 1.92, 13.83], [-3.32, 1.92, 15.75], [-3.32, 0.0, 16.04], [-3.32, 1.92, 18.03], [-3.32, 0.0, 18.03], [-3.32, 0.0, 20.02], [-3.32, 1.92, 20.31], [-3.31, 1.91, 22.23], [-3.33, 0.01, 23.22], [-1.6, 0.91, 24.21], [-1.63, 0.96, 26.14], [-3.28, 0.0, 26.29], [-3.32, 3.83, 7.73], [-4.98, 2.87, 7.59], [-4.98, 2.87, 9.62], [-3.32, 3.83, 9.94], [-3.32, -1.92, 11.85], [0.0, 0.0, 12.84], [-0.0, 1.92, 13.83], [-0.0, 1.92, 15.75], [0.0, 0.0, 16.04], [-0.0, 1.92, 18.03], [0.0, 0.0, 18.03], [0.0, 0.0, 20.02], [-0.0, 1.92, 20.31], [-0.01, 1.94, 22.22], [-0.0, 5.75, 23.18], [-3.41, -1.92, 24.2], [-3.37, -1.92, 26.12], [-0.0, 5.73, 26.73], [-4.98, 0.96, 7.73], [-1.66, 2.87, 7.59], [-1.66, 2.87, 9.62], [-4.98, 0.96, 9.94], [-4.98, 0.96, 11.85], [-1.66, 2.88, 12.84], [-1.66, 4.8, 13.83], [-1.66, 4.8, 15.75], [-1.66, 2.88, 16.04], [-1.66, 4.8, 18.03], [-1.66, 2.88, 18.03], [-1.66, 2.88, 20.02], [-1.66, 4.8, 20.31], [-1.67, 4.78, 22.23], [-1.66, 2.88, 23.24], [-4.96, 1.02, 24.23], [-0.01, 3.83, 26.17], [-1.72, 2.88, 26.15], [-2.15, -0.1, 48.41], [-2.21, 2.87, 47.94], [-4.69, -1.65, 47.95], [-4.52, 1.35, 47.96], [-3.81, 2.77, 47.36], [-2.15, -0.11, 45.94], [-0.48, 2.78, 45.87], [-3.83, 2.76, 45.65], [-2.15, -0.1, 44.23], [-3.76, -0.18, 43.66], [-1.27, 4.3, 43.66], [-1.42, 1.34, 43.67], [-3.81, 2.77, 43.09], [-0.49, 2.78, 41.45], [-0.54, -0.02, 40.87], [-3.03, 1.25, 40.88], [-2.88, -1.54, 40.88], [-2.15, -0.1, 40.29], [-0.49, 2.77, 38.84], [-3.81, 2.78, 38.71], [-2.15, -0.1, 38.59], [-0.49, 2.77, 37.14], [-2.1, 2.69, 36.55], [-4.59, -1.46, 36.55], [-4.74, 1.34, 36.56], [-2.15, -0.1, 35.98], [-3.81, 2.78, 34.34], [-3.86, -0.02, 33.76], [-1.37, 4.13, 33.77], [-1.22, 1.34, 33.77], [-0.49, 2.78, 33.21], [-4.24, 2.8, 31.46], [-2.03, -0.13, 31.63], [-0.56, 2.8, 31.52], [-3.68, 2.76, 29.85], [-4.98, 2.82, 28.64], [-2.78, 1.37, 29.57], [-2.69, 4.1, 29.57], [-0.38, 2.71, 29.01]], "relaxed_positions_A": [[-1.66, 0.96, 7.73], [-3.32, -0.0, 7.59], [-3.32, -0.0, 9.62], [-1.66, 0.96, 9.94], [-1.66, 0.96, 11.85], [-3.32, 0.0, 12.84], [-3.32, 1.92, 13.83], [-3.32, 1.92, 15.75], [-3.32, 0.0, 16.04], [-3.32, 1.92, 18.03], [-3.32, 0.0, 18.03], [-3.32, 0.0, 20.02], [-3.32, 1.92, 20.31], [-3.31, 1.92, 22.23], [-3.32, 0.01, 23.23], [-1.6, 0.92, 24.22], [-1.62, 0.97, 26.15], [-3.27, 0.01, 26.3], [-3.32, 3.83, 7.73], [-4.98, 2.87, 7.59], [-4.98, 2.87, 9.62], [-3.32, 3.83, 9.94], [-3.32, -1.92, 11.85], [0.0, 0.0, 12.84], [0.0, 1.92, 13.83], [0.0, 1.92, 15.75], [0.0, 0.0, 16.04], [0.0, 1.92, 18.03], [0.0, 0.0, 18.03], [0.0, 0.0, 20.02], [0.0, 1.92, 20.31], [-0.01, 1.95, 22.23], [-0.0, 5.76, 23.19], [-3.41, -1.91, 24.22], [-3.37, -1.91, 26.14], [-0.0, 5.72, 26.72], [-4.98, 0.96, 7.73], [-1.66, 2.87, 7.59], [-1.66, 2.87, 9.62], [-4.98, 0.96, 9.94], [-4.98, 0.96, 11.85], [-1.66, 2.88, 12.84], [-1.66, 4.8, 13.83], [-1.66, 4.8, 15.75], [-1.66, 2.88, 16.04], [-1.66, 4.8, 18.03], [-1.66, 2.88, 18.03], [-1.66, 2.88, 20.02], [-1.66, 4.8, 20.31], [-1.67, 4.79, 22.23], [-1.66, 2.89, 23.25], [-4.96, 1.02, 24.24], [-0.0, 3.82, 26.18], [-1.72, 2.89, 26.14], [-2.12, -0.15, 48.37], [-2.19, 2.82, 47.9], [-4.66, -1.69, 47.91], [-4.5, 1.3, 47.92], [-3.79, 2.72, 47.32], [-2.13, -0.16, 45.9], [-0.46, 2.74, 45.83], [-3.8, 2.71, 45.61], [-2.12, -0.15, 44.19], [-3.74, -0.23, 43.63], [-1.25, 4.25, 43.63], [-1.39, 1.29, 43.63], [-3.79, 2.73, 43.05], [-0.46, 2.73, 41.41], [-0.51, -0.07, 40.83], [-3.0, 1.21, 40.84], [-2.86, -1.59, 40.84], [-2.12, -0.15, 40.25], [-0.46, 2.72, 38.81], [-3.78, 2.73, 38.68], [-2.13, -0.15, 38.55], [-0.46, 2.73, 37.1], [-2.08, 2.64, 36.52], [-4.57, -1.51, 36.52], [-4.71, 1.29, 36.52], [-2.13, -0.15, 35.94], [-3.79, 2.73, 34.3], [-3.83, -0.07, 33.72], [-1.34, 4.08, 33.73], [-1.2, 1.29, 33.73], [-0.46, 2.73, 33.16], [-4.21, 2.74, 31.51], [-1.99, -0.16, 31.56], [-0.54, 2.73, 31.48], [-3.68, 2.72, 29.87], [-5.0, 2.8, 28.7], [-2.81, 1.31, 29.55], [-2.68, 4.03, 29.58], [-0.36, 2.68, 28.93]], "largest_force_eV_per_A": 0.061}, "run_times": ["structure search with the learned potential PET-MAD and D3 (93 atoms): 179 s on 16 vCPUs (AMD EPYC).", "r²SCAN+rVV10 potentials and edges of a bulk crystal in our DFT code, 2 runs (13 to 18 atoms): 6 to 10 s each on 16 vCPUs (AMD EPYC).", "HSE06 band edges of a bulk crystal in our DFT code, 2 runs (13 to 18 atoms): 8 to 21 s each on 16 vCPUs (AMD EPYC).", "r²SCAN+rVV10 relaxation of a slab in our DFT code, 5 runs (39 to 93 atoms): 25 to 265 s each on 16 vCPUs (AMD EPYC, Intel Xeon).", "r²SCAN+rVV10 single point of a slab in our DFT code, 5 runs (39 to 93 atoms): 12 to 111 s each on 16 vCPUs (AMD EPYC, Intel Xeon)."]}